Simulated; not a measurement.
{"formula": "ZnGeTeO6", "space_group": "P-31c", "property": "Bader charges", "method": {"name": "r²SCAN, with Bader's analysis of the density", "program": "our DFT code", "known_error": "In our tests on over 100 crystals, our DFT code's and VASP's mean charges of an element differed by 0.01 e in the median, and by about 0.3 e at most, in perchlorates, where our DFT code's match a calculation with all the electrons."}, "notes": ["A Bader charge is not an oxidation state: in a salt it's usually smaller, and in an alloy it also counts how the atoms share the space.", "Our own script averages the atoms' charges, and gives any maximum of the density on a bond between two like atoms of a non-metal or metalloid to those atoms.", "The values leave out spin–orbit coupling.", "The remaining notes are on the crystal's structure and ground state.", "The gap in r²SCAN is typically 20 to 30% too narrow, by our tests."], "values": {"mean_charges_e": {"Zn": 1.47, "Ge": 2.54, "Te": 3.44, "O": -1.24}, "mean_basin_volumes_Å3": {"Zn": 9.3, "Ge": 6.0, "Te": 8.4, "O": 12.2}}, "structure": {"cell": {"a": 4.982, "c": 9.027}, "sites": [["Zn", "2b", 0, 0, 0], ["Ge", "2c", "1/3", "2/3", 0.25], ["Te", "2d", "2/3", "1/3", 0.25], ["O", "12i", -0.0048, 0.355, 0.6347]], "relaxed_in": "r²SCAN", "starting_structure": "a guess, made by putting other elements into a known structure and scaling its cell"}, "ground_state": {"method": "r²SCAN", "program": "our DFT code", "energy_above_hull_meV_per_atom": 9, "magnetic_order": "none"}, "run_times": {"this_property": ["Our DFT code, r²SCAN single point with Bader charges (18 atoms, 256 k-points): 21 s on 4 vCPUs (AMD EPYC)."]}}